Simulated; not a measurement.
{"material": "Pnma YFeO₃(001) on I4mm BaSrTi₂O₆(100) [perovskite (110)]", "family": "junctions of semiconductors and insulators", "design": {"substrate": "BaSrTi2O6", "film": "YFeO3", "fit": 1}, "method": "One abrupt interface between two stoichiometric slabs in vacuum, at 0 K, with the film strained to the substrate. Indices are on the axes of each space group's standard setting. Each crystal was relaxed beforehand in r²SCAN+rVV10 in VASP. The learned potential PET-MAD ranked its faces and endings, and with D3 chose the arrangement, and but for magnetic metals and some other magnets set the film's thinning and inner displacements and each slab's far face, which DFT holds as they are. r²SCAN+rVV10 in our DFT code (PAW, 480 eV, dipole correction) relaxed up to 6 Å on each side of the interface, and the same atoms of each slab alone, for up to three pairs of endings. The values are those of the pair with the highest work of separation less the cost of its two cuts, which is the potential's less what the bare slabs gain in DFT. Band edges are those of the unstrained bulk crystals in HSE06, plus any spin–orbit shift from r²SCAN in VASP, lined up by the atoms' potentials in each slab's middle, and followed to the interface along any field there.", "check_against_measurements": {"summary": "The valence offsets were compared with published measurements on 103 pairs, whatever face was measured, and the conduction offsets on 40, many of them derived from measured gaps. They were 0.91 and 0.93 eV off (root mean square). Half of the valence offsets were within 0.38 eV, but 19 missed by over 1 eV, and the worst by 3.9 eV. Sorted afterwards, those with a face that is said to be made neutral by a partly filled plane, or with a warning of a field, did no better than predicting no change, and those with a gap of over 6 eV were about 1.2 eV off. The work and the dipole are unchecked. About a fifth of the library was added after this comparison: most of its magnets, ordered alloys and semimetals, every crystal of over 24 atoms, and those with Pr, Nd or a noble gas.", "properties": {"valence offset": {"bar": "missed, with a mean error in a change of 0.92 eV, against a bar of 0.35 and 1.76 for predicting no change", "least_change_taken_as_resolved": "0.95 eV"}, "conduction offset": {"bar": "missed, with a mean error in a change of 0.70 eV, against a bar of 0.35 and 1.42 for predicting no change", "least_change_taken_as_resolved": "0.95 eV"}}}, "known_limit": "Our DFT code often warns that a k-mesh, which is shifted off Γ, lacks the crystal's symmetry. For 107 bulk crystals with that warning, the HSE06 gaps were within 0.1 eV of VASP's. Its effect on the slabs is untested.", "warnings": ["HSE06 can miss a magnet's gap by over 1 eV. It makes those of iron(III)'s and chromium(III)'s oxides too wide, and those of manganese(II)'s compounds too narrow.", "BaSrTi₂O₆ is a small ordered cell, which stands for a crystal whose mixed atoms are usually disordered. Its gap and band edges may differ from a random one's by a few tenths of an eV.", "Nothing tests how far the two crystals would react in time, or whether this interface could be grown. Other faces, endings or oxygen contents can give very different values."], "caution": "Some of these results are doubtful; see the notes after them.", "substrate": {"formula": "BaSrTi2O6", "space_group": "I4mm", "lattice_lengths_A": [5.577, 5.577, 7.928], "face": "(100)", "cells_in_the_ending": 1, "outer_planes_before_relaxing": "O₂, BaSrTi₂O₂ at 1.4 Å, O₄ at 2.8 Å (the cut goes through a plane of O₄, and leaves it partly filled, with O₂)", "on_the_relaxed_bare_face": "each element's outermost atom lies at a depth of 0.0 Å for O, 0.9 Å for Ba, 1.1 Å for Sr and 1.2 Å for Ti", "hse06_gap_eV": 3.31, "r2scan_rvv10_gap_without_spin_orbit_coupling_eV": 2.23, "spin_orbit_coupling_included": true, "bare_ionisation_energy_eV": 7.03, "bare_electron_affinity_eV": 3.72}, "film": {"formula": "YFeO3", "space_group": "Pnma", "lattice_lengths_A": [5.588, 7.568, 5.253], "face": "(001)", "cells_in_the_ending": 1, "outer_planes_before_relaxing": "O₂, O at 0.4 Å, Y₂Fe₂ at 1.0 Å, O at 1.6 Å", "on_the_relaxed_bare_face": "each element's outermost atom lies at a depth of 0.0 Å for O, 0.7 Å for Y and 0.9 Å for Fe", "space_group_note": "The group is that without the spins. The cell was relaxed in a magnetic order of lower symmetry.", "note": "The lattice lengths are the unstrained crystal's, and the bare levels the strained film's.", "hse06_gap_eV": 3.63, "r2scan_rvv10_gap_without_spin_orbit_coupling_eV": 1.64, "spin_orbit_coupling_included": false, "bare_ionisation_energy_eV": 6.38, "bare_electron_affinity_eV": 2.75}, "fit": "1 cell of YFeO₃(001) on 1 of BaSrTi₂O₆(100), with [100] along [010], in 44.2 Å² and 160 atoms; the film is strained by +4.8% and −0.2% in the plane and −2.0% along its normal", "values": {"valence_offset_eV": 0.72, "conduction_offset_eV": 1.05, "work_of_separation_J_per_m2": 2.79, "shortest_distance_across_A": 1.96, "interface_dipole_eV": 0.07, "alignment": "staggered (type II), with the lower conduction edge in BaSrTi₂O₆ and the higher valence edge in YFeO₃"}, "standard_errors": {}, "definitions": {"valence_offset_eV": "The film's valence edge less the substrate's.", "conduction_offset_eV": "The film's conduction edge less the substrate's.", "work_of_separation_J_per_m2": "The energy to part the interface into two relaxed slabs, with the film still strained.", "shortest_distance_across_A": "The shortest distance between an atom of the substrate and one of the film.", "interface_dipole_eV": "How far joining raises the film's levels against the substrate's, from where a common vacuum level puts them."}, "search": ["the learned potential PET-MAD, with D3's dispersion, relaxed 32 placings, and has a work of separation of 3.01 J/m² for this one", "BaSrTi₂O₆ ends, before relaxing and in one cell of its face, in O₂, BaSrTi₂O₂ at 1.4 Å, O₄ at 2.8 Å (the cut goes through a plane of O₄, and leaves it partly filled, with O₂)", "YFeO₃ ends, before relaxing and in one cell of its face, in O₂, O at 0.4 Å, Y₂Fe₂ at 1.0 Å, O at 1.6 Å", "BaSrTi₂O₆'s indices are on its ordered cell's axes, and its (100) is the (110) face of its parent perovskite", "the potential has no spin, and was given Ga in place of Fe"], "other_endings": [], "bonding": "shortest distance across 1.96 Å (O–Ti, the film's atom first); contacts within 1.17 times their covalent radii and 0.7 Å of both atoms' shortest: O–Ti 4.5 per nm² at 1.96 Å, Fe–O 4.5 per nm² at 1.99–2.00 Å, Y–O 9.0 per nm² at 2.40–2.67 Å, O–Ba 2.3 per nm² at 2.52 Å", "magnetism": ["bulk YFeO₃ is antiferromagnetic, with 4.0 µB on Fe, which came lowest from 4 collinear starts in VASP's r²SCAN before it was relaxed, by 82 meV for each magnetic atom; longer and non-collinear orders weren't tried, and the real crystal's may differ", "in our DFT code's spheres, which differ from VASP's, its magnetic atoms nearest the interface have 3.8 µB on Fe, against 3.6 µB on Fe at the bare face; inside the slab they have 3.8 µB on Fe", "YFeO₃'s cells are counted as magnetic ones, and its slab's moments needn't cancel", "YFeO₃'s edges leave out spin–orbit coupling", "with spins started as in the bulk, the joined cell has 0.0 µB, and its parts 0.0"], "moments_of_the_structures_atoms_bohr_magnetons": [0.0, 0.0, 0.0, -0.0, -0.0, -0.0, 0.0, 0.0, -0.0, 0.0, 0.0, 0.0, -0.0, -0.0, -0.0, -0.0, 0.0, 0.0, 0.0, 0.0, -0.0, -0.0, -0.0, 0.0, -0.0, 0.0, 0.0, 0.0, -0.0, -0.0, 0.0, 0.0, -0.0, 0.0, 0.0, -0.0, 0.0, 0.0, 0.0, 0.0, -0.0, -0.0, 0.0, -0.0, -0.0, 0.0, -0.0, 0.0, -0.0, -0.0, 0.0, 0.0, 0.0, -0.0, 0.0, -0.0, -0.0, 0.0, 0.0, 0.0, -0.0, -0.0, -0.0, 0.0, -0.03, 0.02, -0.0, 0.0, -0.08, 0.09, -0.19, 0.19, 0.0, 0.0, 3.62, -3.62, -0.0, -0.0, 0.03, -0.03, -0.07, 0.06, 0.0, 0.0, -3.75, 3.75, -0.0, -0.0, -0.0, 0.0, 0.01, -0.01, 0.0, -0.0, 3.78, -3.78, -0.0, 0.0, 0.01, -0.01, -0.01, 0.01, -0.0, -0.0, -3.79, 3.79, 0.0, 0.0, -0.01, 0.01, 0.01, -0.01, 0.0, -0.0, 3.78, -3.78, -0.0, -0.0, 0.01, -0.01, -0.01, 0.01, -0.0, -0.0, -3.79, 3.79, 0.0, 0.0, -0.02, 0.02, 0.01, -0.01, 0.0, 0.0, 3.79, -3.79, 0.0, -0.0, 0.01, -0.01, -0.0, 0.0, 0.0, 0.0, -3.77, 3.77, 0.0, -0.0, -0.03, 0.03, -0.0, 0.0, 0.0, -0.0, 3.8, -3.79, -0.0, -0.01, -0.08, 0.08], "structure": {"cell_A": [[5.577, 0.0, 0.0], [0.0, 7.928, 0.0], [0.0, 0.0, 56.0]], "symbols": "O O Ba Sr Ti Ti O O O O O O Ba Sr Ti Ti O O O O O O Ba Sr Ti Ti O O O O O O Ba Sr Ti Ti O O O O O O Ba Sr Ti Ti O O O O O O Ba Sr Ti Ti O O O O O O Ba Sr Ti Ti O O O O O O O Y Fe Fe Y O O O O O O Y Fe Fe Y O O O O O O Y Fe Fe Y O O O O O O Y Fe Fe Y O O O O O O Y Fe Fe Y O O O O O O Y Fe Fe Y O O O O O O Y Fe Fe Y O O O O O O Y Fe Fe Y O O O O O O Y Fe Fe Y O O O", "substrate_atoms": 70, "positions_from_the_learned_potential_A": [[1.21, 2.05, 7.06], [4.34, 5.78, 7.06], [5.57, 7.88, 7.99], [5.55, 3.92, 8.23], [3.04, 5.9, 8.23], [2.51, 1.96, 8.22], [2.77, 7.87, 8.11], [2.8, 3.89, 8.22], [4.06, 5.95, 9.72], [1.21, 5.86, 9.42], [1.5, 1.87, 9.71], [4.34, 1.91, 9.44], [2.77, 3.93, 10.99], [2.8, 7.92, 10.98], [5.52, 1.98, 10.95], [0.05, 5.98, 10.95], [5.57, 3.87, 10.94], [0.02, 7.84, 10.96], [1.4, 1.91, 12.35], [4.18, 1.91, 12.35], [4.19, 5.87, 12.36], [1.39, 5.87, 12.36], [0.0, 7.89, 13.75], [0.0, 3.95, 13.75], [2.79, 5.95, 13.75], [2.79, 1.98, 13.75], [2.79, 7.84, 13.75], [2.79, 3.88, 13.75], [4.19, 5.87, 15.14], [1.39, 5.87, 15.14], [1.4, 1.91, 15.15], [4.18, 1.91, 15.15], [2.79, 3.93, 16.54], [2.79, 7.92, 16.54], [0.0, 1.98, 16.54], [0.0, 5.95, 16.54], [0.0, 3.88, 16.54], [0.0, 7.84, 16.54], [1.4, 1.91, 17.93], [4.18, 1.91, 17.93], [4.19, 5.87, 17.94], [1.39, 5.87, 17.94], [0.0, 7.89, 19.33], [0.0, 3.95, 19.33], [2.79, 5.95, 19.33], [2.79, 1.98, 19.33], [2.79, 7.84, 19.33], [2.79, 3.88, 19.33], [4.18, 5.86, 20.74], [1.38, 5.85, 20.71], [1.39, 1.93, 20.71], [4.18, 1.92, 20.75], [2.79, 3.94, 22.11], [2.81, 7.91, 22.08], [0.01, 1.98, 22.12], [0.01, 5.98, 22.12], [0.02, 3.87, 22.21], [5.56, 7.84, 22.06], [1.48, 1.78, 23.45], [4.22, 1.84, 23.57], [4.22, 5.95, 23.58], [1.48, 6.01, 23.46], [0.05, 7.89, 24.88], [5.46, 3.93, 24.84], [2.77, 5.91, 24.96], [2.76, 2.01, 24.93], [2.81, 7.84, 25.32], [2.84, 3.88, 24.79], [1.28, 5.54, 26.12], [1.27, 2.25, 26.12], [1.84, 6.1, 48.93], [1.84, 1.72, 48.94], [0.22, 3.91, 48.4], [2.95, 7.88, 48.23], [0.2, 1.94, 48.03], [0.2, 5.88, 48.02], [2.44, 3.91, 48.1], [5.3, 7.87, 47.79], [3.98, 5.48, 47.18], [3.98, 2.34, 47.18], [1.17, 5.48, 46.41], [1.16, 2.32, 46.41], [2.6, 7.87, 46.1], [5.26, 3.91, 45.75], [2.87, 1.94, 45.56], [2.87, 5.88, 45.56], [0.42, 7.87, 45.43], [3.09, 3.91, 45.04], [4.52, 6.37, 44.56], [4.52, 1.45, 44.56], [1.75, 6.33, 43.98], [1.75, 1.49, 43.98], [0.27, 3.91, 43.55], [3.22, 7.87, 43.11], [0.05, 1.93, 43.0], [0.05, 5.89, 43.0], [2.45, 3.91, 42.88], [5.41, 7.87, 42.44], [3.92, 5.45, 42.01], [3.92, 2.36, 42.01], [1.14, 5.45, 41.41], [1.14, 2.36, 41.41], [2.62, 7.87, 40.97], [5.24, 3.91, 40.54], [2.84, 1.93, 40.42], [2.84, 5.89, 40.42], [0.44, 7.87, 40.3], [3.05, 3.91, 39.87], [4.54, 6.33, 39.44], [4.54, 1.49, 39.44], [1.75, 6.33, 38.83], [1.75, 1.49, 38.83], [0.27, 3.91, 38.4], [3.22, 7.87, 37.96], [0.05, 1.93, 37.85], [0.05, 5.89, 37.85], [2.45, 3.91, 37.73], [5.41, 7.87, 37.29], [3.92, 5.45, 36.86], [3.92, 2.36, 36.86], [1.14, 5.45, 36.26], [1.14, 2.36, 36.26], [2.62, 7.87, 35.82], [5.24, 3.91, 35.39], [2.84, 1.93, 35.27], [2.84, 5.89, 35.27], [0.44, 7.87, 35.15], [3.05, 3.91, 34.72], [4.54, 6.33, 34.29], [4.54, 1.49, 34.29], [1.75, 6.33, 33.68], [1.75, 1.49, 33.68], [0.27, 3.91, 33.25], [3.22, 7.87, 32.81], [0.05, 1.93, 32.7], [0.05, 5.89, 32.7], [2.45, 3.91, 32.58], [5.41, 7.87, 32.14], [3.94, 5.42, 31.72], [3.94, 2.39, 31.72], [1.16, 5.42, 31.15], [1.16, 2.39, 31.15], [2.64, 7.87, 30.67], [5.24, 3.91, 30.27], [2.84, 1.94, 30.16], [2.84, 5.88, 30.16], [0.43, 7.87, 29.96], [3.04, 3.91, 29.59], [4.53, 6.25, 29.19], [4.53, 1.56, 29.18], [1.78, 6.32, 28.6], [1.78, 1.49, 28.6], [0.28, 3.91, 28.08], [3.22, 7.88, 27.7], [0.07, 1.94, 27.63], [0.08, 5.88, 27.63], [2.53, 3.9, 27.42], [5.47, 7.86, 27.39], [3.99, 5.61, 26.48], [3.98, 2.17, 26.49]], "relaxed_positions_A": [[1.21, 2.05, 7.06], [4.34, 5.78, 7.06], [5.57, 7.88, 7.99], [5.55, 3.92, 8.23], [3.04, 5.9, 8.23], [2.51, 1.96, 8.22], [2.77, 7.87, 8.11], [2.8, 3.89, 8.22], [4.06, 5.95, 9.72], [1.21, 5.86, 9.42], [1.5, 1.87, 9.71], [4.34, 1.91, 9.44], [2.77, 3.93, 10.99], [2.8, 7.92, 10.98], [5.52, 1.98, 10.95], [0.05, 5.98, 10.95], [5.57, 3.87, 10.94], [0.02, 7.84, 10.96], [1.4, 1.91, 12.35], [4.18, 1.91, 12.35], [4.19, 5.87, 12.36], [1.39, 5.87, 12.36], [0.0, 7.89, 13.75], [0.0, 3.95, 13.75], [2.79, 5.95, 13.75], [2.79, 1.98, 13.75], [2.79, 7.84, 13.75], [2.79, 3.88, 13.75], [4.19, 5.87, 15.14], [1.39, 5.87, 15.14], [1.4, 1.91, 15.15], [4.18, 1.91, 15.15], [2.79, 3.93, 16.54], [2.79, 7.92, 16.54], [0.0, 1.98, 16.54], [0.0, 5.95, 16.54], [0.0, 3.88, 16.54], [0.0, 7.84, 16.54], [1.4, 1.91, 17.93], [4.18, 1.91, 17.93], [4.19, 5.87, 17.94], [1.39, 5.87, 17.94], [0.0, 7.89, 19.33], [0.0, 3.95, 19.33], [2.79, 5.95, 19.33], [2.79, 1.98, 19.33], [2.79, 7.84, 19.33], [2.79, 3.88, 19.33], [4.18, 5.86, 20.73], [1.37, 5.85, 20.69], [1.38, 1.93, 20.7], [4.18, 1.92, 20.74], [2.79, 3.94, 22.1], [2.81, 7.91, 22.07], [0.01, 1.97, 22.12], [0.02, 5.98, 22.12], [0.01, 3.87, 22.19], [5.56, 7.84, 22.05], [1.47, 1.78, 23.43], [4.22, 1.83, 23.56], [4.22, 5.95, 23.57], [1.46, 6.01, 23.45], [0.05, 7.89, 24.87], [5.46, 3.93, 24.83], [2.77, 5.9, 24.96], [2.76, 2.01, 24.93], [2.81, 7.83, 25.31], [2.86, 3.88, 24.77], [1.29, 5.52, 26.1], [1.27, 2.27, 26.09], [1.84, 6.09, 48.99], [1.84, 1.72, 48.99], [0.21, 3.9, 48.45], [2.94, 7.87, 48.29], [0.2, 1.94, 48.08], [0.2, 5.87, 48.08], [2.43, 3.91, 48.15], [5.29, 7.87, 47.85], [3.98, 5.48, 47.24], [3.98, 2.34, 47.24], [1.17, 5.48, 46.47], [1.16, 2.32, 46.46], [2.6, 7.87, 46.16], [5.25, 3.9, 45.81], [2.86, 1.93, 45.61], [2.87, 5.88, 45.61], [0.42, 7.87, 45.49], [3.08, 3.91, 45.09], [4.52, 6.37, 44.62], [4.51, 1.44, 44.62], [1.75, 6.33, 44.04], [1.75, 1.49, 44.04], [0.26, 3.91, 43.6], [3.22, 7.87, 43.17], [0.05, 1.93, 43.05], [0.05, 5.89, 43.05], [2.45, 3.91, 42.94], [5.41, 7.87, 42.5], [3.92, 5.45, 42.07], [3.92, 2.36, 42.07], [1.13, 5.45, 41.46], [1.13, 2.36, 41.46], [2.62, 7.87, 41.03], [5.24, 3.91, 40.59], [2.84, 1.92, 40.48], [2.84, 5.89, 40.48], [0.43, 7.87, 40.36], [3.05, 3.91, 39.92], [4.54, 6.33, 39.49], [4.54, 1.49, 39.49], [1.75, 6.33, 38.89], [1.75, 1.49, 38.89], [0.26, 3.91, 38.46], [3.22, 7.87, 38.02], [0.05, 1.93, 37.9], [0.05, 5.89, 37.9], [2.45, 3.91, 37.79], [5.41, 7.87, 37.35], [3.92, 5.45, 36.92], [3.92, 2.36, 36.92], [1.13, 5.45, 36.31], [1.13, 2.36, 36.31], [2.62, 7.87, 35.88], [5.24, 3.91, 35.44], [2.84, 1.92, 35.33], [2.84, 5.89, 35.33], [0.43, 7.87, 35.21], [3.05, 3.91, 34.78], [4.54, 6.33, 34.34], [4.54, 1.49, 34.34], [1.75, 6.33, 33.74], [1.75, 1.49, 33.74], [0.26, 3.91, 33.31], [3.22, 7.87, 32.87], [0.05, 1.93, 32.75], [0.05, 5.89, 32.75], [2.45, 3.91, 32.64], [5.41, 7.87, 32.2], [3.94, 5.4, 31.77], [3.94, 2.41, 31.76], [1.16, 5.41, 31.17], [1.15, 2.41, 31.17], [2.62, 7.87, 30.74], [5.23, 3.91, 30.3], [2.83, 1.94, 30.19], [2.84, 5.88, 30.19], [0.44, 7.87, 30.01], [3.06, 3.91, 29.56], [4.54, 6.27, 29.23], [4.54, 1.54, 29.23], [1.78, 6.36, 28.61], [1.78, 1.46, 28.61], [0.29, 3.9, 28.12], [3.22, 7.88, 27.68], [0.08, 1.93, 27.66], [0.08, 5.88, 27.66], [2.52, 3.91, 27.41], [5.45, 7.86, 27.39], [3.96, 5.61, 26.49], [3.94, 2.16, 26.5]], "largest_force_eV_per_A": 0.033}, "notes_on_the_results": {"warnings": ["BaSrTi₂O₆'s bare levels, and so the dipole, are those of its partly filled plane, and may be far from a real surface's. So may the line-up, where the crystals hardly bond.", "The joined cell has rearranged, moving an atom of O in BaSrTi₂O₆ by 2.9 Å, and another search could end elsewhere."]}, "run_times": ["structure search with the learned potential PET-MAD and D3 (160 atoms): 605 s on 16 vCPUs (AMD EPYC).", "r²SCAN+rVV10 potentials and edges of a bulk crystal in our DFT code, 2 runs (10 to 20 atoms): 10 to 20 s each on 16 vCPUs (AMD EPYC, Intel Xeon).", "HSE06 band edges of a bulk crystal in our DFT code, 2 runs (10 to 20 atoms): 11 to 21 s each on 16 vCPUs (AMD EPYC).", "r²SCAN+rVV10 relaxation of a slab in our DFT code, 3 runs (70 to 160 atoms): 204 to 1,041 s each on 16 vCPUs (Intel Xeon).", "r²SCAN+rVV10 single point of a slab in our DFT code (160 atoms): 483 s on 60 vCPUs (Intel Xeon).", "r²SCAN+rVV10 single point of a slab in our DFT code, 2 runs (70 to 90 atoms): 60 to 159 s each on 16 vCPUs (Intel Xeon)."]}